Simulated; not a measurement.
{"property": "nucleation of a metal on a surface: a small cluster, flat against heaped", "metal": "Al", "atoms": 2, "substrate": "Si(111), with one H on each top Si atom", "series": ["Al clusters on Si(111), with one H on each top Si atom, by the number of atoms", "Clusters of 2 atoms on Si(111), with one H on each top Si atom, by the metal", "Clusters of 2 Al atoms, by the substrate"], "slab": "The slab was cut from the bulk crystal, with 3 bilayers and an H-capped back. The lowest bilayer and its H are held. Its cell has 72 atoms.", "method": "Plane-wave PAW DFT, with a dipole correction, a 2×2 k-mesh and 0.03 eV of Gaussian smearing, from which the energies are extrapolated to none. r²SCAN+rVV10 (cutoff 510 eV) chose the structures. PBEsol (510 eV) and rev-vdW-DF2 (510 eV) relaxed those again wherever they give a value, with no wider search. All are on r²SCAN+rVV10's lattice. HSE06+D3(BJ) (510 eV) gives single points on r²SCAN+rVV10's structures. In the DFT code each final energy had a search for lower electronic states with collinear spins, which doesn't try every magnetic order. There is no spin–orbit, zero-point or thermal term, and no vibrations were calculated. The free atom is in each method's lowest state, which needn't be the real atom's.", "search": "The learned potentials PET-MAD-S v1.6.0 and PET-OMat-S v1.0.0 (with D3) and a third one relaxed 406 random, grown and altered starts, some of them as deep as the lone adatom, and any that split or came within 4.3 Å of its periodic image was dropped. r²SCAN+rVV10 at 450 eV on a 1×1 k-mesh shifted off Γ began to relax 13 of their low structures, and went on with 6, of which 2 had the full settings. A potential also chose some of the relaxations' steps, but every structure here ends on DFT's own forces (at most 0.06 eV/Å, or 0.08 in the other relaxed methods).", "definitions": "A cluster is heaped if an atom sits on top of others, or stands over 1.2 Å above one and clearly further from the slab, so an upright one counts. Any other is called flat, and can be tilted, puckered or even three-dimensional. Either may be a saddle. One under which a bond of the slab has parted counts apart, as reacted. Reactions, alloying and defects weren't searched for. But for their difference, the energies are of the lower of flat and heaped, and a positive binding is a gain.", "known_errors": "This method missed our own marks against measurements. In r²SCAN+rVV10, dimers' binding on metals had a median error of 47% (0.09 eV; always guessing the measured median gives 34%), too strong in 6 of 14, with the right sign in 10 of 11 changes over 0.1 eV. Lone atoms' binding, nearly all on metals, had a median error of 26% (0.53 eV; always guessing the measured median gives 15%), too strong in 21 of 26, with the right sign in 48 of 62 changes over 0.1 eV. Whether the flat cluster of six is the lower gave the observed wetting in 50 of 59 pairs, and wrongly said 'wets' in 9 and 'does not wet' in 0, while guessing that metals alone are wetted gets 50. No nitride, silica or passivated face was among these. A search of twice the effort from another seed, on 25 random pairs of this sort, ended over 0.1 eV lower for 8 of 129 structures and as much higher for 1 (by at most 1.2 eV, or 11% of that one's binding against free atoms). It found 6 forms that the first hadn't, and missed 3. With a denser mesh (and a metal one layer thicker) or a wider sheet, the binding per atom of 12 clusters of four against free atoms moved by at most 0.09 eV (2%). Heaped less flat moved by at most 0.11 eV (10% of its mean size), but for one case whose new search missed the lowest heap, by 2.0 eV.", "doubts": ["Some of these results are doubtful; see the notes after them."], "energies_eV": {"binding per atom, against lone adatoms": {"r²SCAN+rVV10": 0.5, "PBEsol": 0.35, "rev-vdW-DF2": 0.42, "HSE06+D3(BJ)": 0.34}, "binding of the last atom, against a lone adatom": {"r²SCAN+rVV10": 1.01, "PBEsol": 0.71, "rev-vdW-DF2": 0.83, "HSE06+D3(BJ)": 0.68}, "energy per atom over the bulk metal": {"r²SCAN+rVV10": 2.41, "PBEsol": 2.09, "rev-vdW-DF2": 2.06}, "binding per atom, against free atoms": {"r²SCAN+rVV10": 1.32, "PBEsol": 1.72, "rev-vdW-DF2": 1.29, "HSE06+D3(BJ)": 1.39}}, "agreement_on_the_sign": {"binding per atom, against lone adatoms": "all 4 methods agree"}, "forms_not_found": {"heaped": "The potentials' search gave no heaped structure, so DFT tried none."}, "reacted_over_the_lowest_intact_in_r²SCAN+rVV10_eV": -1.27, "structures_in_r²SCAN+rVV10": {"surface_cell_ang": [[11.53, 0.0], [-5.77, 9.99]], "flat": {"shape": "a line", "raised_atoms": 0, "distances_between_neighbours_ang": [2.67], "each_atom's_nearest_in_the_slab_ang": ["H 2.18, H 2.30, Si 2.78, Si 2.87, Si 2.90", "H 2.12, H 2.38, Si 2.76, Si 2.86, Si 2.88"], "heights_over_the_clean_slab's_highest_atom_but_H_ang": [2.04, 2.01], "largest_move_of_a_slab_atom_but_H_ang": 0.14, "bader_charge_e": 0.96, "atoms'_Hirshfeld_moments_muB": [-0.2, -0.2], "moment_of_the_cell_muB": -0.5, "work_function_eV": 3.82, "binding_within_the_cluster_lifted_off_and_frozen_eV": 1.63, "binding_of_that_frozen_cluster_to_the_slab_eV": 1.02, "distance_to_its_periodic_image_ang": 8.9, "atoms_from_its_middle_ang": ["Al 0.69 -1.14 0.01", "Al -0.69 1.14 -0.01"], "nearest_slab_atoms_ang": ["H -2.68 0.68 -0.56", "H -0.74 -2.69 -0.56", "H 1.62 0.88 -0.54", "Si -0.64 1.90 -2.66", "Si 1.33 -1.52 -2.67", "Si -2.60 0.70 -2.09", "Si 1.32 0.75 -2.05", "Si -0.68 -2.62 -2.08", "H 3.39 -2.73 -0.53", "H -0.66 4.29 -0.53"]}, "reacted": {"shape": "a line", "distances_between_neighbours_ang": [2.49], "each_atom's_nearest_in_the_slab_ang": ["H 1.82, Si 2.67", "H 1.79, Si 2.70, Si 3.10"], "heights_over_the_clean_slab's_highest_atom_but_H_ang": [2.65, 2.26], "slab_bonds_parted": {"H–Si": 1}, "largest_move_of_a_slab_atom_but_H_ang": 0.15, "bader_charge_e": 1.68, "atoms'_Hirshfeld_moments_muB": [0.0, 0.0], "moment_of_the_cell_muB": 0.0, "highest_filled_and_lowest_empty_level_on_the_mesh_from_the_vacuum_eV": [-5.01, -3.78], "distance_to_its_periodic_image_ang": 9.3, "atoms_from_its_middle_ang": ["Al -1.12 -0.50 0.20", "Al 1.12 0.50 -0.20"], "nearest_slab_atoms_ang": ["H -0.53 1.18 -0.18", "H 1.72 2.63 -0.97", "Si -0.19 -0.57 -2.30", "H 3.73 -0.60 -0.99", "Si 1.71 0.48 -3.24", "H -4.06 -0.58 -0.97", "Si 1.72 2.72 -2.50"]}}, "states_in_HSE06+D3(BJ)": {"flat": {"moment_of_the_cell_muB": 0.0, "highest_filled_and_lowest_empty_level_on_the_mesh_from_the_vacuum_eV": [-4.0, -3.77]}, "clean slab": {"band_edges_from_the_vacuum_on_a_3x3_mesh_through_Gamma_eV": [-5.15, -3.44]}}, "lone_adatom": {"binding_against_the_free_atom_eV": {"r²SCAN+rVV10": 0.82, "PBEsol": 1.37, "rev-vdW-DF2": 0.87, "HSE06+D3(BJ)": 1.05}, "in_r²SCAN+rVV10": {"each_atom's_nearest_in_the_slab_ang": ["H 2.35, H 2.49, H 2.52"], "heights_over_the_clean_slab's_highest_atom_but_H_ang": [1.9], "largest_move_of_a_slab_atom_but_H_ang": 0.07, "bader_charge_e": 0.53, "atoms'_Hirshfeld_moments_muB": [-0.3], "moment_of_the_cell_muB": -1.0, "highest_filled_and_lowest_empty_level_on_the_mesh_from_the_vacuum_eV": [-3.72, -3.51]}}, "free_atom's_unpaired_electrons": {"r²SCAN+rVV10": 1.0, "PBEsol": 1.0, "rev-vdW-DF2": 1.0, "HSE06+D3(BJ)": 1.0}, "bulk_metal_cohesive_energy_eV": {"r²SCAN+rVV10": 3.74, "PBEsol": 3.81, "rev-vdW-DF2": 3.35}, "clean_slab_in_r²SCAN+rVV10": {"band_edges_from_the_vacuum_on_a_3x3_mesh_through_Gamma_eV": [-4.92, -3.63]}, "notes_on_the_results": {"doubts": ["The lone adatom is only metastable. A separate search found one that stretches or opens a bond of the surface, and is more strongly bound by 0.21 eV in PBEsol (13% of its binding), 0.57 eV in r²SCAN+rVV10 (41% of its binding) and 0.34 eV in rev-vdW-DF2 (28% of its binding).", "With 2 Al a reacted structure lies lower in r²SCAN+rVV10, so the intact ones that the energies use are only metastable.", "The program questioned the state or energy of the lone adatom in HSE06+D3(BJ) (dispersion_reference_change)."]}, "run_times": ["relaxations with a learned potential, and not DFT, 5 runs (73 to 74 atoms): 1 to 12 s each on one shared H100.", "search for a cluster's structures on the learned potential PET-MAD-S v1.6.0, 2 runs (73 to 74 atoms): 83 to 173 s each on 8 vCPUs (AMD EPYC, Intel Xeon).", "search for a cluster's structures on the learned potential PET-OMat-S v1.0.0, 2 runs (73 to 74 atoms): 69 to 183 s each on 8 vCPUs (Intel Xeon).", "r²SCAN+rVV10 points of a first look at a cluster (first steps chosen on PET-MAD-S v1.6.0, corrected to them), in the DFT code, 7 runs (73 to 74 atoms): 57 to 215 s each on 8 vCPUs (AMD EPYC, Intel Xeon).", "r²SCAN+rVV10 points of a first look at a cluster (first steps chosen on PET-OMat-S v1.0.0, corrected to them), in the DFT code, 8 runs (73 to 74 atoms): 52 to 106 s each on 8 vCPUs (AMD EPYC, Intel Xeon).", "r²SCAN+rVV10 points of a first look at a cluster, in the DFT code, 5 runs (73 to 74 atoms): 44 to 83 s each on 8 vCPUs (AMD EPYC).", "r²SCAN+rVV10 points that relax a cluster (first steps chosen on PET-MAD-S v1.6.0, corrected to them), in the DFT code, 3 runs (73 to 74 atoms): 35 to 394 s each on 8 vCPUs (AMD EPYC, Intel Xeon).", "r²SCAN+rVV10 points that relax a cluster (first steps chosen on PET-OMat-S v1.0.0, corrected to them), in the DFT code, 3 runs (74 atoms): 30 to 282 s each on 8 vCPUs (AMD EPYC).", "r²SCAN+rVV10 points that relax a cluster, in the DFT code, 3 runs (73 to 74 atoms): 21 to 40 s each on 8 vCPUs (AMD EPYC, Intel Xeon).", "r²SCAN+rVV10 points that relax a cluster, with the search for lower states (first steps chosen on PET-MAD-S v1.6.0, corrected to them), in the DFT code, 2 runs (73 to 74 atoms): 253 to 1,706 s each on 16 vCPUs (AMD EPYC, Intel Xeon).", "r²SCAN+rVV10 points that relax a cluster, with the search for lower states, in the DFT code, 2 runs (73 to 74 atoms): 658 to 937 s each on 16 vCPUs (Intel Xeon).", "r²SCAN+rVV10 points that relax a cluster, with the search for lower states (first steps chosen on PET-OMat-S v1.0.0, corrected to them), in the DFT code (74 atoms): 96 s on 16 vCPUs (AMD EPYC).", "search for a cluster's structures at the lone adatom's depth, on the learned potential PET-MAD-S v1.6.0, 2 runs (74 atoms): 52 to 59 s each on 16 vCPUs (AMD EPYC, Intel Xeon).", "search for a cluster's structures at the lone adatom's depth, on the learned potential PET-OMat-S v1.0.0, 2 runs (74 atoms): 56 to 64 s each on 16 vCPUs (AMD EPYC).", "PBEsol points that relax a cluster, with the search for lower states (first steps chosen on PET-MAD-S v1.6.0, corrected to them), in the DFT code, 2 runs (73 to 74 atoms): 201 to 644 s each on 16 vCPUs (AMD EPYC 9755, Intel Xeon).", "rev-vdW-DF2 points that relax a cluster, with the search for lower states (first steps chosen on PET-MAD-S v1.6.0, corrected to them), in the DFT code, 2 runs (73 to 74 atoms): 342 to 484 s each on 16 vCPUs (AMD EPYC 9755, Intel Xeon).", "HSE06+D3(BJ) single point of a cluster on its slab, with the search for lower states, in the DFT code, 2 runs (73 to 74 atoms): 439 to 887 s each on 32 vCPUs (AMD EPYC 9755).", "r²SCAN+rVV10 single points of a cluster lifted off its slab, with the search for lower states, in the DFT code (2 atoms): 418 s on 8 vCPUs (Intel Xeon).", "r²SCAN+rVV10 relaxation of a clean slab (72 atoms): 62 s on 16 vCPUs (AMD EPYC).", "test of whether clusters break a slab's bonds, on the learned potential PET-MAD-S v1.6.0 (76 atoms): 230 s on 4 vCPUs (AMD EPYC).", "test of whether clusters break a slab's bonds, on the learned potential PET-OMat-S v1.0.0 (76 atoms): 132 s on 4 vCPUs (AMD EPYC).", "drawing of a cluster's random starts, 14 runs (73 to 78 atoms): 1 to 3 s each on 4 vCPUs (AMD EPYC, Intel Xeon).", "PBEsol relaxation of a clean slab, 2 runs (72 atoms): 11 to 63 s each on 16 vCPUs (AMD EPYC).", "rev-vdW-DF2 relaxation of a clean slab, 2 runs (72 atoms): 18 to 55 s each on 16 vCPUs (AMD EPYC).", "r²SCAN+rVV10 single point of a clean slab, with the search for lower states, in the DFT code (72 atoms): 60 s on 16 vCPUs (AMD EPYC).", "r²SCAN+rVV10 states of a free atom in the DFT code (1 atoms): 249 s on 8 vCPUs (AMD EPYC).", "r²SCAN+rVV10 relaxation of a bulk metal in the DFT code (1 atoms): 8 s on 8 vCPUs (AMD EPYC).", "r²SCAN+rVV10 single point of a clean slab, for its band edges, in the DFT code (72 atoms): 10 s on one H200.", "PBEsol single point of a clean slab, with the search for lower states, in the DFT code (72 atoms): 51 s on 16 vCPUs (AMD EPYC).", "PBEsol states of a free atom in the DFT code (1 atoms): 78 s on 8 vCPUs (AMD EPYC).", "PBEsol relaxation of a bulk metal in the DFT code (1 atoms): 6 s on 8 vCPUs (AMD EPYC).", "rev-vdW-DF2 single point of a clean slab, with the search for lower states, in the DFT code (72 atoms): 53 s on 16 vCPUs (AMD EPYC).", "rev-vdW-DF2 states of a free atom in the DFT code (1 atoms): 164 s on 8 vCPUs (AMD EPYC).", "rev-vdW-DF2 relaxation of a bulk metal in the DFT code (1 atoms): 9 s on 8 vCPUs (AMD EPYC).", "HSE06+D3(BJ) single point of a clean slab, with the search for lower states, in the DFT code (72 atoms): 27 s on one H200.", "HSE06+D3(BJ) states of a free atom in the DFT code (1 atoms): 80 s on 8 vCPUs (AMD EPYC).", "HSE06+D3(BJ) single point of a clean slab, for its band edges, in the DFT code (72 atoms): 11 s on one H100."]}